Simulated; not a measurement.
{"formula": "La3Fe2Ge2N3", "space_group": "I4/mmm", "property": "orbital make-up of the electronic states", "method": {"name": "r²SCAN, with Löwdin's projections of the states", "program": "our DFT code", "known_error": "In our tests on 61 crystals, our DFT code and VASP agreed within 0.05 eV on a centre and 1 point on a share nine times in ten, but another choice of orbitals often changes a share by 10 to 60% of itself, and typically moves a centre by 0.1 eV, or by 0.3 for an early metal's d and 0.7 for a metal's p."}, "notes": ["Our DFT code projects the states on free atoms' orbitals, made orthogonal by Löwdin's method, and our own script averages over energy, so counts and shares are approximate.", "A shell's centre is the mean energy of the middle 80% of its filled states, over all its element's atoms, and its marks are the means around their 10% and 90% points. Its count includes its share of the bonds, so a formally empty shell has one too.", "What a shell has below the lowest energy that is counted, as in the 2s bands of N, O and F, is left out, so its count can be short.", "Energies are from the Fermi level, and states are counted down to −12 eV, or −17 for Ge 4s. A shell may have gaps between its marks, so its centre is a mean and needn't be a level. Weight in a distant band can pull a mark far out, and the centre too.", "Densities of states are of both spins, and are converged to about 5%, except beside narrow peaks and in dips. Those at the Fermi level are averaged over about 0.1 eV, so beside a steep edge they take in its tail.", "The rest of the states lies in shells that aren't named, such as most elements' outer s, or in no orbital, as between the atoms. Most metals' empty p shells aren't projected on, so their neighbours' counts and shares take in part of that weight.", "The d shell of La is wide enough to take in part of the neighbours' states, so its weight in the filled states and at the Fermi level can be too high.", "The f shell of La is empty in the free atom, so its count is mixed in from other states, and its weight in the filled states and at the Fermi level depends much on the projection.", "The remaining notes are on the crystal's structure and ground state.", "r²SCAN can give a metal moments that are too large, or that the real one lacks, and can choose the wrong order."], "caution": "The crystal's structure or ground state is in some doubt; see the notes after the results.", "structure": {"cell": {"a": 3.799, "c": 23.355}, "sites": [["La", "2a", 0, 0, 0], ["La", "4e", 0, 0, 0.3872], ["Fe", "4d", 0, 0.5, 0.25], ["Ge", "4e", 0, 0, 0.1868], ["N", "2b", 0, 0, 0.5], ["N", "4e", 0, 0, 0.1051]], "relaxed_in": "r²SCAN", "starting_structure": "a guess, made by putting other elements into another crystal's structure, and relaxing or resizing it with learned potentials"}, "values": {"filled_shells": {"La 5d": {"electrons_per_atom": 1.5, "centre_eV": -2.75, "lower_mark_eV": -5.6, "upper_mark_eV": -0.9}, "La 4f": {"electrons_per_atom": 0.2, "centre_eV": -2.17, "lower_mark_eV": -4.5, "upper_mark_eV": -0.6}, "Fe 3d": {"electrons_per_atom": 6.8, "centre_eV": -2.52, "lower_mark_eV": -4.3, "upper_mark_eV": -0.7}, "Ge 4s": {"electrons_per_atom": 1.3, "centre_eV": -8.9, "lower_mark_eV": -12.2, "upper_mark_eV": -5.2}, "Ge 4p": {"electrons_per_atom": 2.7, "centre_eV": -3.46, "lower_mark_eV": -5.8, "upper_mark_eV": -1.0}, "N 2p": {"electrons_per_atom": 4.0, "centre_eV": -2.88, "lower_mark_eV": -4.7, "upper_mark_eV": -1.4}}, "states_at_the_fermi_level_per_eV_per_atom": 0.28, "mean_states_per_eV_per_atom_in_ranges_from_the_fermi_level": {"−1.5 to 0 eV": 0.48, "−0.3 to 0 eV": 0.29, "0 to 0.3 eV": 0.25, "0 to 1.5 eV": 0.42}, "shares_at_the_fermi_level_percent": {"Fe 3d": 44, "La 5d": 25, "Ge 4p": 17, "N 2p": 5, "La 4f": 4, "Ge 4s": 1, "the rest": 4}, "states_at_the_fermi_level_per_eV_per_atom_of_its_element": {"La 5d": 0.23, "La 4f": 0.035, "Fe 3d": 0.62, "Ge 4s": 0.019, "Ge 4p": 0.23, "N 2p": 0.044}}, "ground_state": {"method": "r²SCAN", "program": "our DFT code", "energy_above_hull_meV_per_atom": 0, "magnetic_order": "ferromagnetic", "kind_of_order_is_decided_in_this_method": false}, "notes_on_the_results": {"notes": ["Within 1.5 eV of the Fermi level the density of states, per eV and atom and averaged over about 0.1 eV, is highest (0.95) at +1.30 eV. Within 1.5 eV of the Fermi level it is lowest (0.16) at +0.50 eV.", "The remaining notes are on the crystal's structure and ground state.", "The magnetic order is undecided, since the lowest states are too close to rank with confidence."]}, "run_times": {"this_property": ["Our DFT code, r²SCAN single point with density of states (10 atoms, 10×10×10 k-mesh, 18×18×18 k-mesh for the density of states, spin-polarised): 74 s on 16 vCPUs (AMD EPYC)."]}}